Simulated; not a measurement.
{"material": "R-3m SmSI(0001) on Fm-3m MgSe(100)", "family": "junctions of semiconductors and insulators", "design": {"substrate": "MgSe", "film": "SmSI", "fit": 1}, "method": "One abrupt interface between two stoichiometric slabs in vacuum, at 0 K, with the film strained to the substrate. Indices are on the axes of each space group's standard setting. Each crystal was relaxed beforehand in r²SCAN+rVV10 in VASP. The learned potential PET-MAD ranked its faces and endings, and with D3 chose the arrangement, and but for magnetic metals and some other magnets set the film's thinning and inner displacements and each slab's far face, which DFT holds as they are. r²SCAN+rVV10 in our DFT code (PAW, 480 eV, dipole correction) relaxed up to 6 Å on each side of the interface, and the same atoms of each slab alone, for up to three pairs of endings. The values are those of the pair with the highest work of separation less the cost of its two cuts, which is the potential's less what the bare slabs gain in DFT. Band edges are those of the unstrained bulk crystals in HSE06, plus any spin–orbit shift from r²SCAN in VASP, lined up by the atoms' potentials in each slab's middle, and followed to the interface along any field there.", "check_against_measurements": {"summary": "The valence offsets were compared with published measurements on 103 pairs, whatever face was measured, and the conduction offsets on 40, many of them derived from measured gaps. They were 0.91 and 0.93 eV off (root mean square). Half of the valence offsets were within 0.38 eV, but 19 missed by over 1 eV, and the worst by 3.9 eV. Sorted afterwards, those with a face that is said to be made neutral by a partly filled plane, or with a warning of a field, did no better than predicting no change, and those with a gap of over 6 eV were about 1.2 eV off. The work and the dipole are unchecked. About a fifth of the library was added after this comparison: most of its magnets, ordered alloys and semimetals, every crystal of over 24 atoms, and those with Pr, Nd or a noble gas.", "properties": {"valence offset": {"bar": "missed, with a mean error in a change of 0.92 eV, against a bar of 0.35 and 1.76 for predicting no change", "least_change_taken_as_resolved": "0.95 eV"}, "conduction offset": {"bar": "missed, with a mean error in a change of 0.70 eV, against a bar of 0.35 and 1.42 for predicting no change", "least_change_taken_as_resolved": "0.95 eV"}}}, "known_limit": "Where our DFT code holds a lanthanide's 4f shell in the core, it uses pslibrary's PAW files with an added f projector. That projector was set by agreement with VASP, so a repeat in VASP isn't wholly independent. Our DFT code often warns that a k-mesh, which is shifted off Γ, lacks the crystal's symmetry. For 107 bulk crystals with that warning, the HSE06 gaps were within 0.1 eV of VASP's. Its effect on the slabs is untested.", "warnings": ["The 4f electrons of Sm are held in the core, as for a trivalent atom, by pslibrary's PAW files with an added f projector that was set by agreement with VASP.", "Nothing tests how far the two crystals would react in time, or whether this interface could be grown. Other faces, endings or oxygen contents can give very different values."], "substrate": {"formula": "MgSe", "space_group": "Fm-3m", "lattice_lengths_A": [5.451, 5.451, 5.451], "face": "(100)", "cells_in_the_ending": 1, "outer_planes_before_relaxing": "MgSe, MgSe at 2.7 Å", "on_the_relaxed_bare_face": "each element's outermost atom lies at a depth of 0.0 Å for Se and 0.2 Å for Mg", "hse06_gap_eV": 2.54, "r2scan_rvv10_gap_without_spin_orbit_coupling_eV": 2.47, "spin_orbit_coupling_included": true, "bare_ionisation_energy_eV": 5.51, "bare_electron_affinity_eV": 2.97}, "film": {"formula": "SmSI", "space_group": "R-3m", "lattice_lengths_A": [4.557, 4.557, 32.732], "face": "(0001)", "cells_in_the_ending": 1, "outer_planes_before_relaxing": "I, Sm at 2.0 Å, S at 2.8 Å", "on_the_relaxed_bare_face": "each element's outermost atom lies at a depth of 0.0 Å for I, 2.0 Å for Sm and 2.8 Å for S", "note": "The lattice lengths are the unstrained crystal's, and the bare levels the strained film's.", "hse06_gap_eV": 3.18, "r2scan_rvv10_gap_without_spin_orbit_coupling_eV": 2.68, "spin_orbit_coupling_included": true, "bare_ionisation_energy_eV": 6.57, "bare_electron_affinity_eV": 3.39}, "fit": "5 cells of SmSI(0001) on 6 of MgSe(100), with [10-10] along [011], in 89.1 Å² and 144 atoms; the film is strained by +1.5% and −2.3% in the plane and +0.5% along its normal", "values": {"valence_offset_eV": -1.46, "conduction_offset_eV": -0.82, "work_of_separation_J_per_m2": 0.24, "shortest_distance_across_A": 3.54, "interface_dipole_eV": -0.4, "alignment": "staggered (type II), with the lower conduction edge in SmSI and the higher valence edge in MgSe"}, "standard_errors": {}, "definitions": {"valence_offset_eV": "The film's valence edge less the substrate's.", "conduction_offset_eV": "The film's conduction edge less the substrate's.", "work_of_separation_J_per_m2": "The energy to part the interface into two relaxed slabs, with the film still strained.", "shortest_distance_across_A": "The shortest distance between an atom of the substrate and one of the film.", "interface_dipole_eV": "How far joining raises the film's levels against the substrate's, from where a common vacuum level puts them."}, "search": ["the learned potential PET-MAD, with D3's dispersion, relaxed 32 placings, and has a work of separation of 0.26 J/m² for this one", "MgSe ends, before relaxing and in one cell of its face, in MgSe, MgSe at 2.7 Å", "SmSI ends, before relaxing and in one cell of its face, in I, Sm at 2.0 Å, S at 2.8 Å", "the potential has no spin, and was given Y in place of Sm"], "other_endings": [], "bonding": "shortest distance across 3.54 Å (I–Mg, the film's atom first); contacts within 1.17 times their covalent radii and 0.7 Å of both atoms' shortest: none", "structure": {"cell_A": [[-7.709, 0.0, 0.0], [-3.854, -11.563, 0.0], [0.0, 0.0, 51.2]], "symbols": "Mg Se Mg Se Mg Se Mg Se Mg Se Mg Se Mg Se Mg Se Mg Se Mg Se Mg Se Mg Se Mg Se Mg Se Mg Se Mg Se Mg Se Mg Se Mg Se Mg Se Mg Se Mg Se Mg Se Mg Se Mg Se Mg Se Mg Se Mg Se Mg Se Mg Se Mg Se Mg Se Mg Se Mg Se Mg Se Mg Se Mg Se Mg Se Mg Se Mg Se Mg Se Mg Se I Sm S S Sm I I Sm S S Sm I I Sm S S Sm I I Sm S S Sm I I Sm S S Sm I I Sm S S Sm I I Sm S S Sm I I Sm S S Sm I I Sm S S Sm I I Sm S S Sm I", "substrate_atoms": 84, "positions_from_the_learned_potential_A": [[-7.7, -3.86, 6.76], [-5.78, -5.79, 6.54], [-5.78, -5.78, 9.28], [-7.71, -3.86, 9.39], [-7.71, -3.85, 12.07], [-5.78, -5.78, 12.07], [-5.78, -5.78, 14.8], [-7.71, -3.85, 14.8], [-7.71, -3.85, 17.52], [-5.78, -5.78, 17.52], [-5.77, -5.78, 20.32], [-7.7, -3.86, 20.21], [-7.7, -7.7, 22.83], [-5.78, -5.78, 23.02], [-7.7, -0.0, 6.76], [-5.78, -1.93, 6.54], [-5.78, -1.93, 9.28], [-0.0, -0.0, 9.39], [-7.71, -0.0, 12.07], [-5.78, -1.93, 12.07], [-5.78, -1.93, 14.8], [-7.71, -0.0, 14.8], [-7.71, -0.0, 17.52], [-5.78, -1.93, 17.52], [-5.78, -1.92, 20.32], [-11.56, -11.56, 20.23], [-7.7, -3.85, 22.86], [-5.78, -1.93, 23.02], [-3.85, -3.86, 6.76], [-9.63, -5.79, 6.54], [-9.64, -5.78, 9.28], [-3.86, -3.86, 9.39], [-3.85, -3.85, 12.07], [-9.64, -5.78, 12.07], [-9.64, -5.78, 14.8], [-3.85, -3.85, 14.8], [-3.85, -3.85, 17.52], [-9.64, -5.78, 17.52], [-1.93, -5.78, 20.32], [-3.85, -3.85, 20.22], [-3.85, -7.69, 22.91], [-9.63, -5.77, 23.02], [-3.85, -0.0, 6.76], [-1.92, -1.93, 6.54], [-1.93, -1.93, 9.28], [-3.86, -0.0, 9.39], [-3.85, -0.0, 12.07], [-1.93, -1.93, 12.07], [-1.93, -1.93, 14.8], [-3.85, -0.0, 14.8], [-3.85, -0.0, 17.52], [-1.93, -1.93, 17.52], [-1.92, -1.92, 20.32], [-7.7, -11.56, 20.21], [-3.85, -3.84, 22.86], [-1.92, -1.92, 23.02], [-7.7, -7.71, 6.76], [-5.78, -9.64, 6.54], [-5.78, -9.64, 9.28], [-7.71, -7.71, 9.39], [-7.71, -7.71, 12.07], [-5.78, -9.64, 12.07], [-5.78, -9.64, 14.8], [-7.71, -7.71, 14.8], [-7.71, -7.71, 17.52], [-5.78, -9.64, 17.52], [-5.76, -9.63, 20.32], [-7.71, -7.71, 20.21], [-7.7, -11.55, 22.83], [-5.77, -9.63, 23.02], [-3.85, -7.71, 6.76], [-9.63, -9.64, 6.54], [-9.64, -9.64, 9.28], [-3.86, -7.71, 9.39], [-3.85, -7.71, 12.07], [-9.64, -9.64, 12.07], [-9.64, -9.64, 14.8], [-3.85, -7.71, 14.8], [-3.85, -7.71, 17.52], [-9.64, -9.64, 17.52], [-9.64, -9.63, 20.32], [-3.85, -7.7, 20.23], [-11.56, -11.56, 22.91], [-9.63, -9.63, 23.03], [-1.36, -2.68, 44.66], [-7.77, -0.37, 42.7], [-6.52, -2.68, 41.98], [-7.71, -0.38, 39.97], [-6.46, -2.69, 39.2], [-5.15, -0.38, 37.19], [-7.77, -0.38, 33.85], [-6.46, -2.69, 31.84], [-5.21, -0.38, 31.07], [-6.41, -2.67, 29.05], [-1.31, -2.71, 28.35], [-7.7, -0.33, 26.34], [-5.22, -5.0, 44.66], [-3.91, -2.69, 42.7], [-2.67, -5.0, 41.98], [-3.85, -2.69, 39.97], [-2.6, -5.0, 39.2], [-1.3, -2.69, 37.19], [-3.91, -2.69, 33.85], [-2.61, -5.0, 31.84], [-1.36, -2.69, 31.07], [-2.55, -5.02, 29.05], [-5.16, -4.98, 28.35], [-3.85, -2.74, 26.4], [-5.22, -9.62, 44.66], [-3.91, -7.31, 42.7], [-10.37, -9.62, 41.98], [-3.85, -7.31, 39.97], [-10.31, -9.63, 39.2], [-9.01, -7.32, 37.19], [-3.91, -7.31, 33.85], [-10.32, -9.63, 31.84], [-9.07, -7.31, 31.07], [-10.26, -9.63, 29.06], [-5.15, -9.63, 28.34], [-3.84, -7.36, 26.35], [-9.07, -7.31, 44.66], [-7.77, -5.0, 42.7], [-6.52, -7.31, 41.98], [-7.71, -5.0, 39.97], [-6.46, -7.31, 39.2], [-5.15, -5.0, 37.19], [-7.77, -5.0, 33.85], [-6.46, -7.31, 31.84], [-5.21, -5.0, 31.07], [-6.39, -7.31, 29.04], [-9.0, -7.33, 28.35], [-7.7, -4.96, 26.4], [-5.22, -0.37, 44.66], [-7.77, -9.62, 42.7], [-2.67, -0.37, 41.98], [-7.71, -9.63, 39.97], [-2.6, -0.38, 39.2], [-5.15, -9.63, 37.19], [-7.77, -9.63, 33.85], [-2.61, -0.38, 31.84], [-5.21, -9.63, 31.07], [-2.54, -0.39, 29.04], [-5.15, -0.37, 28.35], [-7.7, -9.64, 26.43]], "relaxed_positions_A": [[-7.7, -3.86, 6.76], [-5.78, -5.79, 6.54], [-5.78, -5.78, 9.28], [-7.71, -3.86, 9.39], [-7.71, -3.85, 12.07], [-5.78, -5.78, 12.07], [-5.78, -5.78, 14.8], [-7.71, -3.85, 14.8], [-7.71, -3.85, 17.52], [-5.78, -5.78, 17.52], [-5.77, -5.79, 20.31], [-7.7, -3.86, 20.22], [-7.7, -7.72, 22.83], [-5.77, -5.79, 23.05], [-7.7, -0.0, 6.76], [-5.78, -1.93, 6.54], [-5.78, -1.93, 9.28], [-0.0, -0.0, 9.39], [-7.71, 0.0, 12.07], [-5.78, -1.93, 12.07], [-5.78, -1.93, 14.8], [-7.71, 0.0, 14.8], [-7.71, 0.0, 17.52], [-5.78, -1.93, 17.52], [-5.78, -1.93, 20.31], [-11.56, -11.57, 20.23], [-7.7, -3.87, 22.85], [-5.78, -1.93, 23.05], [-3.85, -3.86, 6.76], [-9.63, -5.79, 6.54], [-9.64, -5.78, 9.28], [-3.86, -3.86, 9.39], [-3.85, -3.85, 12.07], [-9.64, -5.78, 12.07], [-9.64, -5.78, 14.8], [-3.85, -3.85, 14.8], [-3.85, -3.85, 17.52], [-9.64, -5.78, 17.52], [-1.93, -5.79, 20.31], [-3.85, -3.86, 20.22], [-3.85, -7.71, 22.87], [-9.63, -5.79, 23.05], [-3.85, -0.0, 6.76], [-1.92, -1.93, 6.54], [-1.93, -1.93, 9.28], [-3.86, -0.0, 9.39], [-3.85, 0.0, 12.07], [-1.93, -1.93, 12.07], [-1.93, -1.93, 14.8], [-3.85, 0.0, 14.8], [-3.85, 0.0, 17.52], [-1.93, -1.93, 17.52], [-1.92, -1.93, 20.31], [-7.7, -11.57, 20.22], [-3.85, -3.86, 22.85], [-1.92, -1.93, 23.05], [-7.7, -7.71, 6.76], [-5.78, -9.64, 6.54], [-5.78, -9.64, 9.28], [-7.71, -7.71, 9.39], [-7.71, -7.71, 12.07], [-5.78, -9.64, 12.07], [-5.78, -9.64, 14.8], [-7.71, -7.71, 14.8], [-7.71, -7.71, 17.52], [-5.78, -9.64, 17.52], [-5.77, -9.64, 20.31], [-7.7, -7.72, 20.22], [-7.7, -11.57, 22.83], [-5.77, -9.64, 23.05], [-3.85, -7.71, 6.76], [-9.63, -9.64, 6.54], [-9.64, -9.64, 9.28], [-3.86, -7.71, 9.39], [-3.85, -7.71, 12.07], [-9.64, -9.64, 12.07], [-9.64, -9.64, 14.8], [-3.85, -7.71, 14.8], [-3.85, -7.71, 17.52], [-9.64, -9.64, 17.52], [-9.64, -9.64, 20.31], [-3.85, -7.71, 20.23], [-11.56, -11.57, 22.87], [-9.63, -9.64, 23.05], [-1.37, -2.69, 44.83], [-7.77, -0.38, 42.88], [-6.52, -2.69, 42.15], [-7.71, -0.38, 40.14], [-6.46, -2.69, 39.37], [-5.16, -0.38, 37.36], [-7.77, -0.38, 34.03], [-6.46, -2.69, 32.01], [-5.22, -0.38, 31.24], [-6.4, -2.68, 29.19], [-1.3, -2.7, 28.42], [-7.71, -0.35, 26.39], [-5.22, -5.0, 44.83], [-3.92, -2.69, 42.88], [-2.67, -5.0, 42.15], [-3.86, -2.69, 40.14], [-2.61, -5.0, 39.37], [-1.3, -2.69, 37.36], [-3.92, -2.69, 34.03], [-2.61, -5.0, 32.01], [-1.36, -2.69, 31.24], [-2.55, -5.02, 29.19], [-5.16, -4.99, 28.42], [-3.86, -2.73, 26.42], [-5.22, -9.62, 44.83], [-3.92, -7.31, 42.88], [-10.38, -9.63, 42.15], [-3.86, -7.32, 40.14], [-10.32, -9.63, 39.37], [-9.01, -7.32, 37.36], [-3.92, -7.32, 34.03], [-10.32, -9.63, 32.01], [-9.07, -7.32, 31.24], [-10.26, -9.63, 29.19], [-5.16, -9.63, 28.42], [-3.86, -7.34, 26.39], [-9.08, -7.31, 44.83], [-7.77, -5.0, 42.88], [-6.52, -7.31, 42.15], [-7.71, -5.0, 40.14], [-6.46, -7.32, 39.37], [-5.16, -5.01, 37.36], [-7.77, -5.0, 34.03], [-6.46, -7.32, 32.01], [-5.22, -5.0, 31.24], [-6.4, -7.31, 29.18], [-9.01, -7.33, 28.42], [-7.71, -4.97, 26.42], [-5.22, -0.37, 44.83], [-7.77, -9.63, 42.88], [-2.67, -0.38, 42.15], [-7.71, -9.63, 40.14], [-2.61, -0.38, 39.37], [-5.16, -9.63, 37.36], [-7.77, -9.63, 34.03], [-2.61, -0.38, 32.01], [-5.22, -9.63, 31.24], [-2.54, -0.39, 29.18], [-5.15, -0.37, 28.42], [-7.71, -9.63, 26.45]], "largest_force_eV_per_A": 0.074}, "run_times": ["structure search with the learned potential PET-MAD and D3 (144 atoms): 131 s on 16 vCPUs (AMD EPYC).", "r²SCAN+rVV10 potentials and edges of a bulk crystal in our DFT code, 2 runs (2 to 6 atoms): 5 to 8 s each on 16 vCPUs (AMD EPYC).", "HSE06 band edges of a bulk crystal in our DFT code (2 atoms): 6 s on 16 vCPUs (AMD EPYC).", "HSE06 band edges of a bulk crystal in our DFT code (6 atoms): 45 s on 16 vCPUs (AMD EPYC).", "r²SCAN+rVV10 relaxation of a slab in our DFT code, 3 runs (60 to 144 atoms): 85 to 465 s each on 16 vCPUs (Intel Xeon).", "r²SCAN+rVV10 single point of a slab in our DFT code, 3 runs (60 to 144 atoms): 24 to 215 s each on 16 vCPUs (Intel Xeon)."]}